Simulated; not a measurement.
{"series": "added HX (1.0 per nm², or 1/12 for each (1×1) cell of the unreconstructed face), on GaN(0001), with NH₂ on three in four of the top Ga atoms and NH₃ on the rest", "what_changes": "the halogen X", "about": "These values are gathered from the members' own records, and the series may have further members that aren't given here. A pair of members is compared in the methods that have both. The methods disagree on it if two put it in opposite orders, each by more than any stated margin, and it's otherwise too close to tell if one is within that margin. Signs are counted likewise. A percentage is null where the mean size is within the margin. Agreement between methods doesn't show that they're right.", "quantities": [{"quantity": "the mean energy of HX(g) → HX(surface, split or whole), in eV", "methods_and_checks": ["r²SCAN+rVV10, on the lowest structures that a search on learned potentials and DFT's relaxations found. A mean or a change counts from the starting surface. RPBE, rev-vdW-DF2 and HSE06 are single points on the r²SCAN+rVV10 structures and lattice, and of those only rev-vdW-DF2 has dispersion. The cell keeps the untreated lattice, so a modified layer can be strained. Energies have no zero-point, thermal or spin–orbit terms, and none is a barrier. These values haven't been checked against measurements."], "members": [{"member": "F", "note": "The added atoms lie on the surface, and break none of its back bonds. Still whole: 0 of the 1 HF. Formed, and still on the surface: 1 NH₃.", "r²SCAN+rVV10": -1.64, "RPBE": -1.55, "rev-vdW-DF2": -1.55, "HSE06": -1.51}, {"member": "Cl", "note": "Back bonds broken in the cell: 3. Added atoms that lie beneath a neighbour, other than H on N, O or a halogen: 0. Atoms other than H, N, O, S and halogens that lie over 1.2 Å from the starting places that they best match: 1 Ga (up to 4.7 Å; 1 lifted by over 1.5 Å, and at most 2.8). Still whole: 0 of the 1 HCl. New bonds to the starting surface's terminal groups aren't counted, though those can take part. The starting surface had 2 NH₃ more.", "r²SCAN+rVV10": -1.58, "RPBE": -1.14, "rev-vdW-DF2": -1.43, "HSE06": -1.5}], "agreement": {"margin": 0.03, "all methods": {"on_each_member's_sign": {"agree": 2, "disagree": 0}, "on_each_pair's_order": {"agree": 0, "disagree": 0, "too_close_to_tell": 1}}, "RPBE against r²SCAN+rVV10": {"on_each_member's_sign": {"agree": 2, "disagree": 0}, "on_each_pair's_order": {"agree": 1, "disagree": 0}, "mean_difference": 0.265, "mean_absolute_difference_as_percent_of_the_mean_size": 16.5, "mean_absolute_difference_in_changes_between_members_as_percent_of_their_mean_size": 583.3}, "rev-vdW-DF2 against r²SCAN+rVV10": {"on_each_member's_sign": {"agree": 2, "disagree": 0}, "on_each_pair's_order": {"agree": 1, "disagree": 0}, "mean_difference": 0.12, "mean_absolute_difference_as_percent_of_the_mean_size": 7.5, "mean_absolute_difference_in_changes_between_members_as_percent_of_their_mean_size": 100.0}, "HSE06 against r²SCAN+rVV10": {"on_each_member's_sign": {"agree": 2, "disagree": 0}, "on_each_pair's_order": {"agree": 0, "disagree": 0, "too_close_to_tell": 1}, "mean_difference": 0.105, "mean_absolute_difference_as_percent_of_the_mean_size": 6.5, "mean_absolute_difference_in_changes_between_members_as_percent_of_their_mean_size": 83.3}}}, {"quantity": "the rise of the vacuum level over the slab's inside, in eV", "methods_and_checks": [{"for": ["F"], "about": "r²SCAN+rVV10, on the lowest structures that a search on learned potentials and DFT's relaxations found. A mean or a change counts from the starting surface. RPBE, rev-vdW-DF2 and HSE06 are single points on the r²SCAN+rVV10 structures and lattice, and of those only rev-vdW-DF2 has dispersion. The cell keeps the untreated lattice, so a modified layer can be strained. Energies have no zero-point, thermal or spin–orbit terms, and none is a barrier. These values haven't been checked against measurements."}, {"for": ["Cl"], "about": "r²SCAN+rVV10, on the lowest structures that a search on learned potentials and DFT's relaxations found. A mean or a change counts from the starting surface. RPBE, rev-vdW-DF2 and HSE06 are single points on the r²SCAN+rVV10 structures and lattice, and of those only rev-vdW-DF2 has dispersion. The cell keeps the untreated lattice, so a modified layer can be strained. Energies have no zero-point, thermal or spin–orbit terms, and none is a barrier. These values haven't been checked against measurements. A rebuilt layer's shift of levels depends on the structure that its search ended in, which all the methods share. In 76 such layers a second search moved it by a mean 22% (0.24 eV) in r²SCAN+rVV10, and by up to 2 eV, with a change of sign. It moved 78 plain overlayers' shifts by a mean 4%, and seven of those by 0.05 to 0.5 eV."}], "members": [{"member": "F", "r²SCAN+rVV10": -0.13, "RPBE": -0.13, "rev-vdW-DF2": -0.14, "HSE06": -0.12}, {"member": "Cl", "r²SCAN+rVV10": 0.66, "RPBE": 0.66, "rev-vdW-DF2": 0.63, "HSE06": 0.69}], "agreement": {"margin": 0.03, "all methods": {"on_each_member's_sign": {"agree": 2, "disagree": 0}, "on_each_pair's_order": {"agree": 1, "disagree": 0}}, "RPBE against r²SCAN+rVV10": {"on_each_member's_sign": {"agree": 2, "disagree": 0}, "on_each_pair's_order": {"agree": 1, "disagree": 0}, "mean_difference": 0.0, "mean_absolute_difference_as_percent_of_the_mean_size": 0.0, "mean_absolute_difference_in_changes_between_members_as_percent_of_their_mean_size": 0.0}, "rev-vdW-DF2 against r²SCAN+rVV10": {"on_each_member's_sign": {"agree": 2, "disagree": 0}, "on_each_pair's_order": {"agree": 1, "disagree": 0}, "mean_difference": -0.02, "mean_absolute_difference_as_percent_of_the_mean_size": 5.1, "mean_absolute_difference_in_changes_between_members_as_percent_of_their_mean_size": 2.5}, "HSE06 against r²SCAN+rVV10": {"on_each_member's_sign": {"agree": 2, "disagree": 0}, "on_each_pair's_order": {"agree": 1, "disagree": 0}, "mean_difference": 0.02, "mean_absolute_difference_as_percent_of_the_mean_size": 5.1, "mean_absolute_difference_in_changes_between_members_as_percent_of_their_mean_size": 2.5}}}, {"quantity": "the energy to take off NH₃(g), in eV", "methods_and_checks": ["r²SCAN+rVV10. Each value is one local removal from the lowest structure that a search found, with ligands from within 5 Å. What stays behind was only relaxed, so a value is an upper bound, and can jump by several eV between members with the atom that was within reach and how well its hole heals. All the methods share those structures, so their agreement doesn't make such a jump a trend in etching. None has been checked against a measurement. RPBE, rev-vdW-DF2 and HSE06 are single points on the r²SCAN+rVV10 structures and lattice, and of those only rev-vdW-DF2 has dispersion. The cell keeps the untreated lattice, so a modified layer can be strained. Energies have no zero-point, thermal or spin–orbit terms, and none is a barrier."], "members": [{"member": "F", "note": "Bonds cut: none. It had 3 of its 3 ligands already.", "r²SCAN+rVV10": 0.35, "RPBE": 0.01, "rev-vdW-DF2": 0.3, "HSE06": 0.17}, {"member": "Cl", "note": "Bonds cut: 1 N–H and 1 Ga–N. It had 2 of its 3 ligands, and took 1 from other atoms. With the rest in its lowest known form it would be 0.25 eV in r²SCAN+rVV10.", "r²SCAN+rVV10": 2.06, "RPBE": 1.01, "rev-vdW-DF2": 1.82, "HSE06": 1.65}], "agreement": {"margin": 0.03, "all methods": {"on_each_member's_sign": {"agree": 1, "disagree": 0, "too_close_to_tell": 1}, "on_each_pair's_order": {"agree": 1, "disagree": 0}}, "RPBE against r²SCAN+rVV10": {"on_each_member's_sign": {"agree": 1, "disagree": 0, "too_close_to_tell": 1}, "on_each_pair's_order": {"agree": 1, "disagree": 0}, "mean_difference": -0.695, "mean_absolute_difference_as_percent_of_the_mean_size": 57.7, "mean_absolute_difference_in_changes_between_members_as_percent_of_their_mean_size": 41.5}, "rev-vdW-DF2 against r²SCAN+rVV10": {"on_each_member's_sign": {"agree": 2, "disagree": 0}, "on_each_pair's_order": {"agree": 1, "disagree": 0}, "mean_difference": -0.145, "mean_absolute_difference_as_percent_of_the_mean_size": 12.0, "mean_absolute_difference_in_changes_between_members_as_percent_of_their_mean_size": 11.1}, "HSE06 against r²SCAN+rVV10": {"on_each_member's_sign": {"agree": 2, "disagree": 0}, "on_each_pair's_order": {"agree": 1, "disagree": 0}, "mean_difference": -0.295, "mean_absolute_difference_as_percent_of_the_mean_size": 24.5, "mean_absolute_difference_in_changes_between_members_as_percent_of_their_mean_size": 13.5}}}]}